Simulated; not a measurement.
{"formula": "SrZr3O4F6", "space_group": "Fm-3m", "property": "lattice thermal conductivity", "of": {"temperature_K": 300}, "method": {"name": "the phonons' Boltzmann equation with three-phonon, four-phonon and isotope scattering, and wave-like tunnelling between branches, on forces from r²SCAN", "program": "The DFT code, phono3py 4.13 and FourPhonon 1.3, with our own scripts for the force constants", "known_error": "In our test of r²SCAN near 300 K on 44 crystals that are bonded in three dimensions, it lay typically 13% above single crystals' measured values and 50% above polycrystals', and one in ten was off by a factor of 2."}, "notes": ["The crystal is taken as perfectly ordered, and any mixing of its elements on one kind of site, as in a solid solution, would usually lower the conductivity, and greatly if their masses differ widely.", "The conductivity is a mean over directions, for the perfect lattice as it is at 0 K, whether or not that survives to this temperature.", "The force constants were fitted to the forces in 28 randomly displaced supercells, with Born charges found by perturbation theory with r²SCAN.", "The strongest bonds set the cubic forces' share, which says little of a loosely held atom.", "The carriers' medians are weighted by the heat that each mode carries, and that of the free path needn't be the product of the other two. These medians follow whichever modes still carry the heat, so more scattering can raise them.", "Branches are counted from the lowest at each wavevector.", "The phonons' mesh has 125 wavevectors, and a listed mode's share of the heat is that of all its equivalent wavevectors together. The modes nearest Γ also stand for the longer waves that the mesh misses, so their shares, and those of the lowest frequencies, depend on the mesh.", "Tunnelling between branches is in the conductivity, and is left out of the shares of the heat and of the medians.", "Wavevectors q are in the reciprocal axes of the conventional cell.", "The remaining notes are on the crystal's structure and ground state.", "The gap in r²SCAN is typically 20 to 30% too narrow, by our tests."], "values": {"conductivity_W_per_m_K": 3.2, "isotopically_pure_conductivity_W_per_m_K": 3.2, "conductivity_in_100_nm_grains_W_per_m_K": 2.7, "frequency_below_which_heat_is_carried_in_100_nm_grains_cm-1": {"50%": 76, "90%": 272}, "percent_of_heat_by_the_lowest_three_branches_in_100_nm_grains": 56, "lattice_thermal_diffusivity_mm2_per_s": 1.1, "isochoric_heat_capacity_MJ_per_m3_K": 2.85, "heat_carriers": {"median_free_path_nm": 18, "median_speed_km_per_s": 3.0, "median_lifetime_ps": 5.3, "percent_of_heat_capacity_that_carries_half_the_heat": 0.78}, "frequency_below_which_heat_is_carried_cm-1": {"50%": 74, "90%": 245}, "percent_of_heat_by_frequency_cm-1": {"0 to 50": 26, "50 to 100": 39, "100 to 150": 15, "150 to 200": 6, "200 to 250": 5, "250 to 300": 3, "300 to 350": 1, "over 350": 5}, "percent_of_heat_by_branch": {"1": 21, "2": 23, "3": 20, "4": 1, "5": 0, "6": 2, "7 to 84": 33}, "modes_that_carry_the_most_heat": [{"branch": 3, "at": "q = (2/5, 0, 0)", "equivalent_wavevectors": 6, "frequency_cm-1": 77, "speed_km_per_s": 5.4, "lifetime_ps": 9.5, "percent_of_heat": 10.4}, {"branch": 3, "at": "q = (1/5, 1/5, 1/5)", "equivalent_wavevectors": 8, "frequency_cm-1": 69, "speed_km_per_s": 5.5, "lifetime_ps": 5.3, "percent_of_heat": 8.9}, {"branch": 1, "at": "q = (1/5, 1/5, 1/5)", "equivalent_wavevectors": 8, "frequency_cm-1": 35, "speed_km_per_s": 3.0, "lifetime_ps": 17, "percent_of_heat": 8.5}, {"branch": 2, "at": "q = (1/5, 1/5, 1/5)", "equivalent_wavevectors": 8, "frequency_cm-1": 35, "speed_km_per_s": 3.0, "lifetime_ps": 17, "percent_of_heat": 8.5}, {"branch": 1, "at": "q = (2/5, 0, 0)", "equivalent_wavevectors": 6, "frequency_cm-1": 43, "speed_km_per_s": 3.2, "lifetime_ps": 11, "percent_of_heat": 4.4}, {"branch": 2, "at": "q = (2/5, 0, 0)", "equivalent_wavevectors": 6, "frequency_cm-1": 43, "speed_km_per_s": 3.2, "lifetime_ps": 11, "percent_of_heat": 4.4}, {"branch": 2, "at": "q = (2/5, 2/5, 0)", "equivalent_wavevectors": 12, "frequency_cm-1": 61, "speed_km_per_s": 3.0, "lifetime_ps": 7.3, "percent_of_heat": 4.1}, {"branch": 2, "at": "q = (3/5, 1/5, 1/5)", "equivalent_wavevectors": 24, "frequency_cm-1": 66, "speed_km_per_s": 2.5, "lifetime_ps": 5.2, "percent_of_heat": 3.8}], "heat_capacity_weighted_anharmonic_linewidth_percent_of_frequency": 2.2, "cubic_forces_at_classical_thermal_displacements_percent_of_harmonic": 13, "four_phonon_percent_of_heat_carrying_phonons_scattering": 9, "tunnelling_percent_of_conductivity": 17}, "structure": {"cell": {"a": 10.927}, "sites": [["Sr", "8c", 0.25, 0.25, 0.25], ["Zr", "24e", 0.278, 0, 0], ["O", "32f", 0.3839, 0.3839, 0.3839], ["F", "48h", 0, 0.1646, 0.1646]], "relaxed_in": "r²SCAN", "starting_structure": "a guess, made by putting other elements into another crystal's structure, and relaxing or resizing it with learned potentials"}, "ground_state": {"method": "r²SCAN", "program": "dft", "energy_above_hull_meV_per_atom": 0, "magnetic_order": "none"}, "notes_on_the_results": {"notes": ["The conductivity would be 10% higher without four-phonon scattering, and unchanged in the relaxation-time approximation.", "Our own correction for the longest sound waves, which phono3py's mesh samples poorly, gives 17% of the conductivity.", "The grains' walls are taken to scatter every phonon. The conductivity in grains includes 0.54 W/(m K) of tunnelling, which was calculated again with the walls' scattering added to the modes' widths.", "Tunnelling isn't calculated again for the mean values without four-phonon scattering and with one isotope of each element, but is held at 0.54 W/(m K).", "By the fitted force constants, the lowest optical mode at Γ is 86 cm⁻¹, with 88% of its kinetic energy on Sr; and the lowest mode of the waves that double the cell, at L, is 63 cm⁻¹, moving the atoms mostly across the wavevector, with 49% of its kinetic energy on Sr, 31% on Zr and 11% on F. A mode can be low because its atoms are heavy, so these shares needn't show which atom is held most loosely.", "A separate calculation of its harmonic spectrum, by frozen waves, found no imaginary mode at its own wavevectors."]}, "run_times": {"this_property": ["Drawing of randomly displaced supercells: 1 s on 4 vCPUs (Intel Xeon).", "r²SCAN single point, 32 runs: from 8 s (112 atoms, 2 k-points) to 40 s (140 atoms, 2×2×2 k-mesh) on 16 vCPUs (AMD EPYC), summing to 8.3 min.", "r²SCAN DFPT permittivity and Born charges with their ground state (28 atoms, 3×3×3 k-mesh, further k-points of its own for the field's response): 12 s on 16 vCPUs (AMD EPYC).", "phono3py and FourPhonon, phonon Boltzmann transport with three-phonon scattering and randomly sampled four-phonon processes, after a fit of force constants to given forces (28 atoms, 125 three-phonon q-points): 1.8 min on 16 vCPUs (AMD EPYC).", "Together these used 2.7 vCPU-hours."]}}